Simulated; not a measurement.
{"formula": "Y3Mg2Au3Cd", "space_group": "Amm2", "property": "plasma frequency and Fermi velocity", "method": {"name": "r²SCAN", "program": "The DFT code and BoltzTraP2 26.3.1", "known_error": "In our tests on 28 metals, its plasma frequencies missed the measured ones by 13% in the median and were mostly too high, most of all in the magnets Fe and FeSn, at 1.7 and 2.6 times the measured."}, "notes": ["BoltzTraP2 interpolated the bands from 453 irreducible k-points. The sums over the Fermi surface are at 300 K, without spin–orbit coupling. The plasma frequency is Drude's, unscreened. All electrons are taken to have one mean free path λ, which isn't calculated. Correlations that make electrons heavier are left out."], "structure": {"cell": {"a": 4.043, "b": 13.127, "c": 7.651}, "sites": [["Y", "2a", 0, 0, 0], ["Y", "4d", 0, 0.2005, 0.3742], ["Mg", "4e", 0.5, 0.1236, 0.7064], ["Au", "2a", 0, 0, 0.598], ["Au", "4e", 0.5, 0.1709, 0.0748], ["Cd", "2b", 0.5, 0, 0.3308]], "relaxed_in": "r²SCAN", "starting_structure": "a guess, made by putting other elements into another crystal's structure, and relaxing or resizing it with learned potentials"}, "values": {"plasma_frequency_eV": 3.91, "rms_fermi_velocity_1e5_m_per_s": 4.49, "resistivity_times_mean_free_path_1e-16_ohm_m2": 16.1, "lowest_plasma_frequency_eV": 3.24, "highest_plasma_frequency_eV": 4.87, "resistivity_times_mean_free_path_along_best_axis_1e-16_ohm_m2": 9.47, "resistivity_times_mean_free_path_along_worst_axis_1e-16_ohm_m2": 26.6}, "ground_state": {"method": "r²SCAN", "program": "dft", "energy_above_hull_meV_per_atom": 0, "magnetic_order": "none"}, "notes_on_the_results": {"notes": ["The plasma frequency is 4.87 eV along a, 3.43 along b and 3.24 along c, with a root mean square of 3.91. On their own k-mesh, these sums have 0.66 states per eV and atom at the Fermi level.", "The resistivity times λ is 9.47 × 10⁻¹⁶ Ω m² along a, 22.9 along b and 26.6 along c, with a harmonic mean of 16.1."]}, "run_times": {"this_property": ["r²SCAN single point with band energies (9 atoms, 224 k-points, bands at 73 k-points): 25 s on 4 vCPUs (Intel Xeon).", "r²SCAN single point with band energies, 4 runs (9 atoms, 224 k-points): from 17 s (bands at 189 k-points) to 1.7 min (bands at 320 k-points) on 16 vCPUs (Intel Xeon), summing to 3.0 min.", "BoltzTraP2, band interpolation and Boltzmann transport, 3 runs (9 atoms, 6 bands): from 4 s (73 irreducible k-points) to 4 s (453 irreducible k-points) on 4 vCPUs (AMD EPYC), summing to 12 s.", "Together these used 51 vCPU-minutes."]}}